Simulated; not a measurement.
{"series": "Selective deposition: Si₂Cl₆ [hexachlorodisilane] on a layer of aniline on each surface", "what_changes": "the surface", "about": "These values are gathered from the members' own records, and the series may have further members that aren't given here. A pair of members is compared in the methods that have both. The methods disagree on it if two put it in opposite orders, each by more than any stated margin, and it's otherwise too close to tell if one is within that margin. Signs are counted likewise. A percentage is null where the mean size is within the margin. Agreement between methods doesn't show that they're right.", "quantities": [{"quantity": "the whole precursor's adsorption energy on the full layer, in eV", "methods_and_checks": ["Plane-wave PAW DFT on slabs in the DFT code. Learned potentials proposed the structures, r²SCAN+rVV10 converged them, and any other method is a single point on those. Energies have no zero-point terms. Each member has the fastest of its searched reactions, by transition-state theory at 250 °C and 10 Pa, so the sort can change along the series. A product can fall back until its by-product leaves, or until a further step uses it up, which is assumed to take a second. An H atom that splits off an arriving molecule on a metal is assumed not to return. The layer is one packing in a small periodic cell, on an ideal slab, and a missing molecule repeats in every cell. A real layer has a range of gaps, and boundaries and dirt, and can spread aside to make room. A co-reactant can also change it, as by hydrolysing a silane's remaining ligands. So these numbers don't say whether a real film grows. No barrier in a layer has been checked against a measurement. Forty cases on layers were searched again, from another seed and with twice the effort. In r²SCAN+rVV10, 76 bound states moved by 0.06 eV on average (5% of the binding), and three were lower by 0.2 to 0.9 eV. 126 reactions' tops moved by 0.15 eV (13% of their mean distance from the gas's level): 12 were lower by 0.2 to 1.3 eV, and 14 higher by 0.2 to 1.0. So the fastest rate at 250 °C moved over a hundredfold on 17 of 75 faces. Both searches share their potentials and their rules for sites, and can miss the same path. These are calculated steps on ideal slabs, and no forecast of whether or where a film grows, even where the methods agree. A rule that we built on such steps called 22 of 50 published cases of selective deposition rightly (44%), where always saying “no selectivity” gets 25."], "members": [{"member": "bare W(110)", "r²SCAN+rVV10": -0.69, "rev-vdW-DF2": -0.62, "optB88-vdW": -0.84}]}, {"quantity": "the energy of the fastest reaction's top on the full layer, from the reactants, in eV"}, {"quantity": "the whole precursor's adsorption energy on the layer with one molecule missing, in eV", "methods_and_checks": ["Plane-wave PAW DFT on slabs in the DFT code. Learned potentials proposed the structures, r²SCAN+rVV10 converged them, and any other method is a single point on those. Energies have no zero-point terms. Each member has the fastest of its searched reactions, by transition-state theory at 250 °C and 10 Pa, so the sort can change along the series. A product can fall back until its by-product leaves, or until a further step uses it up, which is assumed to take a second. An H atom that splits off an arriving molecule on a metal is assumed not to return. The layer is one packing in a small periodic cell, on an ideal slab, and a missing molecule repeats in every cell. A real layer has a range of gaps, and boundaries and dirt, and can spread aside to make room. A co-reactant can also change it, as by hydrolysing a silane's remaining ligands. So these numbers don't say whether a real film grows. No barrier in a layer has been checked against a measurement. Forty cases on layers were searched again, from another seed and with twice the effort. In r²SCAN+rVV10, 76 bound states moved by 0.06 eV on average (5% of the binding), and three were lower by 0.2 to 0.9 eV. 126 reactions' tops moved by 0.15 eV (13% of their mean distance from the gas's level): 12 were lower by 0.2 to 1.3 eV, and 14 higher by 0.2 to 1.0. So the fastest rate at 250 °C moved over a hundredfold on 17 of 75 faces. Both searches share their potentials and their rules for sites, and can miss the same path. These are calculated steps on ideal slabs, and no forecast of whether or where a film grows, even where the methods agree. A rule that we built on such steps called 22 of 50 published cases of selective deposition rightly (44%), where always saying “no selectivity” gets 25."], "members": [{"member": "bare W(110)", "r²SCAN+rVV10": -0.81, "rev-vdW-DF2": -0.7, "optB88-vdW": -0.91}]}, {"quantity": "the energy of the fastest reaction's top on the layer with one molecule missing, from the reactants, in eV"}]}